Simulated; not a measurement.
{"series": "The (110) films of WSi2 (C11b)", "what_changes": "the thickness", "about": "These values are gathered from the members' own records, and the series may have further members that aren't given here. A pair of members is compared in the methods that have both. The methods disagree on it if two put it in opposite orders, each by more than any stated margin, and it's otherwise too close to tell if one is within that margin. Signs are counted likewise. A percentage is null where the mean size is within the margin. Agreement between methods doesn't show that they're right.", "quantities": [{"quantity": "the ballistic conductance per area along [1-1-1], in 1/(fΩ m²)", "methods_and_checks": [{"for": ["0.23 nm, of WSi2"], "about": "Plane-wave DFT in VASP, for perfect, free-standing cuts through the crystal, relaxed in r²SCAN in their shortest repeat, and scaled to each other method's lattice. Sizes are nominal. The ballistic conductance counts the open channels at 300 K, and isn't a resistivity. It hasn't been checked against measurements."}, {"for": ["0.45 nm, of W2Si4", "0.68 nm, of W3Si6", "0.91 nm, of W4Si8", "1.14 nm, of W5Si10", "1.36 nm, of W6Si12", "1.82 nm, of W8Si16", "2.27 nm, of W10Si20", "2.95 nm, of W13Si26", "4.09 nm, of W18Si36"], "about": "Plane-wave DFT in VASP, for perfect, free-standing cuts through the crystal, relaxed in r²SCAN in their shortest repeat, and scaled to each other method's lattice. PBEsol+SOC has spin–orbit coupling. Sizes are nominal. The ballistic conductance counts the open channels at 300 K, and isn't a resistivity. It hasn't been checked against measurements."}], "members": [{"member": "0.23 nm, of WSi2", "note": "It has moments in r²SCAN, unlike the bulk in these runs. r²SCAN tends to overestimate a metal's moments, so they may be too large or spurious.", "r²SCAN": 1.69, "PBEsol": 1.73, "RPBE": 1.67}, {"member": "0.45 nm, of W2Si4", "r²SCAN": 0.851, "PBEsol": 0.901, "RPBE": 0.939, "PBEsol+SOC": 0.771}, {"member": "0.68 nm, of W3Si6", "r²SCAN": 0.801, "PBEsol": 0.837, "RPBE": 0.817, "PBEsol+SOC": 0.768}, {"member": "0.91 nm, of W4Si8", "r²SCAN": 0.568, "PBEsol": 0.589, "RPBE": 0.57, "PBEsol+SOC": 0.561}, {"member": "1.14 nm, of W5Si10", "r²SCAN": 0.402, "PBEsol": 0.45, "RPBE": 0.425, "PBEsol+SOC": 0.402}, {"member": "1.36 nm, of W6Si12", "r²SCAN": 0.404, "PBEsol": 0.474, "RPBE": 0.449, "PBEsol+SOC": 0.403}, {"member": "1.82 nm, of W8Si16", "r²SCAN": 0.327, "PBEsol": 0.387, "RPBE": 0.371, "PBEsol+SOC": 0.312}, {"member": "2.27 nm, of W10Si20", "r²SCAN": 0.261, "PBEsol": 0.316, "RPBE": 0.299, "PBEsol+SOC": 0.277}, {"member": "2.95 nm, of W13Si26", "r²SCAN": 0.223, "PBEsol": 0.262, "RPBE": 0.25, "PBEsol+SOC": 0.237}, {"member": "4.09 nm, of W18Si36", "r²SCAN": 0.207, "PBEsol": 0.242, "RPBE": 0.229, "PBEsol+SOC": 0.211}], "agreement": {"margin": 0.005, "all methods": {"on_each_member's_sign": {"agree": 10, "disagree": 0}, "on_each_pair's_order": {"agree": 43, "disagree": 0, "too_close_to_tell": 2}}, "PBEsol against r²SCAN": {"on_each_member's_sign": {"agree": 10, "disagree": 0}, "on_each_pair's_order": {"agree": 44, "disagree": 0, "too_close_to_tell": 1}, "mean_difference": 0.0454, "mean_absolute_difference_as_percent_of_the_mean_size": 7.9, "mean_absolute_difference_in_changes_between_members_as_percent_of_their_mean_size": 3.6}, "RPBE against r²SCAN": {"on_each_member's_sign": {"agree": 10, "disagree": 0}, "on_each_pair's_order": {"agree": 44, "disagree": 0, "too_close_to_tell": 1}, "mean_difference": 0.0285, "mean_absolute_difference_as_percent_of_the_mean_size": 5.7, "mean_absolute_difference_in_changes_between_members_as_percent_of_their_mean_size": 6.9}, "PBEsol+SOC against r²SCAN": {"on_each_member's_sign": {"agree": 9, "disagree": 0}, "on_each_pair's_order": {"agree": 34, "disagree": 0, "too_close_to_tell": 2}, "mean_difference": -0.0113, "mean_absolute_difference_as_percent_of_the_mean_size": 4.2, "mean_absolute_difference_in_changes_between_members_as_percent_of_their_mean_size": 11.4}}}, {"quantity": "the ballistic conductance per area along [1-10], in 1/(fΩ m²)", "methods_and_checks": [{"for": ["0.23 nm, of WSi2"], "about": "Plane-wave DFT in VASP, for perfect, free-standing cuts through the crystal, relaxed in r²SCAN in their shortest repeat, and scaled to each other method's lattice. Sizes are nominal. The ballistic conductance counts the open channels at 300 K, and isn't a resistivity. It hasn't been checked against measurements."}, {"for": ["0.45 nm, of W2Si4", "0.68 nm, of W3Si6", "0.91 nm, of W4Si8", "1.14 nm, of W5Si10", "1.36 nm, of W6Si12", "1.82 nm, of W8Si16", "2.27 nm, of W10Si20", "2.95 nm, of W13Si26", "4.09 nm, of W18Si36"], "about": "Plane-wave DFT in VASP, for perfect, free-standing cuts through the crystal, relaxed in r²SCAN in their shortest repeat, and scaled to each other method's lattice. PBEsol+SOC has spin–orbit coupling. Sizes are nominal. The ballistic conductance counts the open channels at 300 K, and isn't a resistivity. It hasn't been checked against measurements."}], "members": [{"member": "0.23 nm, of WSi2", "note": "It has moments in r²SCAN, unlike the bulk in these runs. r²SCAN tends to overestimate a metal's moments, so they may be too large or spurious.", "r²SCAN": 1.7, "PBEsol": 1.73, "RPBE": 1.66}, {"member": "0.45 nm, of W2Si4", "r²SCAN": 0.748, "PBEsol": 0.782, "RPBE": 0.826, "PBEsol+SOC": 0.577}, {"member": "0.68 nm, of W3Si6", "r²SCAN": 0.791, "PBEsol": 0.827, "RPBE": 0.817, "PBEsol+SOC": 0.734}, {"member": "0.91 nm, of W4Si8", "r²SCAN": 0.57, "PBEsol": 0.585, "RPBE": 0.563, "PBEsol+SOC": 0.542}, {"member": "1.14 nm, of W5Si10", "r²SCAN": 0.419, "PBEsol": 0.474, "RPBE": 0.437, "PBEsol+SOC": 0.427}, {"member": "1.36 nm, of W6Si12", "r²SCAN": 0.388, "PBEsol": 0.503, "RPBE": 0.457, "PBEsol+SOC": 0.41}, {"member": "1.82 nm, of W8Si16", "r²SCAN": 0.327, "PBEsol": 0.405, "RPBE": 0.36, "PBEsol+SOC": 0.34}, {"member": "2.27 nm, of W10Si20", "r²SCAN": 0.277, "PBEsol": 0.345, "RPBE": 0.314, "PBEsol+SOC": 0.302}, {"member": "2.95 nm, of W13Si26", "r²SCAN": 0.221, "PBEsol": 0.277, "RPBE": 0.256, "PBEsol+SOC": 0.245}, {"member": "4.09 nm, of W18Si36", "r²SCAN": 0.207, "PBEsol": 0.249, "RPBE": 0.232, "PBEsol+SOC": 0.225}], "agreement": {"margin": 0.004, "all methods": {"on_each_member's_sign": {"agree": 10, "disagree": 0}, "on_each_pair's_order": {"agree": 43, "disagree": 2}}, "PBEsol against r²SCAN": {"on_each_member's_sign": {"agree": 10, "disagree": 0}, "on_each_pair's_order": {"agree": 44, "disagree": 1}, "mean_difference": 0.0529, "mean_absolute_difference_as_percent_of_the_mean_size": 9.4, "mean_absolute_difference_in_changes_between_members_as_percent_of_their_mean_size": 7.2}, "RPBE against r²SCAN": {"on_each_member's_sign": {"agree": 10, "disagree": 0}, "on_each_pair's_order": {"agree": 43, "disagree": 2}, "mean_difference": 0.0274, "mean_absolute_difference_as_percent_of_the_mean_size": 6.5, "mean_absolute_difference_in_changes_between_members_as_percent_of_their_mean_size": 8.4}, "PBEsol+SOC against r²SCAN": {"on_each_member's_sign": {"agree": 9, "disagree": 0}, "on_each_pair's_order": {"agree": 36, "disagree": 0}, "mean_difference": -0.0162, "mean_absolute_difference_as_percent_of_the_mean_size": 9.3, "mean_absolute_difference_in_changes_between_members_as_percent_of_their_mean_size": 24.7}}}, {"quantity": "the excess energy over the bulk and any surplus element, for the nominal surface, as a mean of both faces, in J/m²", "methods_and_checks": [{"for": ["0.23 nm, of WSi2"], "about": "Plane-wave DFT in VASP, for perfect, free-standing cuts through the crystal, relaxed in r²SCAN in their shortest repeat, and scaled to each other method's lattice. Sizes are nominal. The ballistic conductance counts the open channels at 300 K, and isn't a resistivity. It hasn't been checked against measurements."}, {"for": ["0.45 nm, of W2Si4", "0.68 nm, of W3Si6", "0.91 nm, of W4Si8", "1.14 nm, of W5Si10", "1.36 nm, of W6Si12", "1.82 nm, of W8Si16", "2.27 nm, of W10Si20", "2.95 nm, of W13Si26", "4.09 nm, of W18Si36"], "about": "Plane-wave DFT in VASP, for perfect, free-standing cuts through the crystal, relaxed in r²SCAN in their shortest repeat, and scaled to each other method's lattice. PBEsol+SOC has spin–orbit coupling. Sizes are nominal. The ballistic conductance counts the open channels at 300 K, and isn't a resistivity. It hasn't been checked against measurements."}], "members": [{"member": "0.23 nm, of WSi2", "note": "It has moments in r²SCAN, unlike the bulk in these runs. r²SCAN tends to overestimate a metal's moments, so they may be too large or spurious.", "r²SCAN": 2.46, "PBEsol": 2.67, "RPBE": 2.18}, {"member": "0.45 nm, of W2Si4", "r²SCAN": 2.37, "PBEsol": 2.51, "RPBE": 2.08}, {"member": "0.68 nm, of W3Si6", "r²SCAN": 2.41, "PBEsol": 2.54, "RPBE": 2.11}, {"member": "0.91 nm, of W4Si8", "r²SCAN": 2.41, "PBEsol": 2.53, "RPBE": 2.11}, {"member": "1.14 nm, of W5Si10", "r²SCAN": 2.43, "PBEsol": 2.56, "RPBE": 2.13}, {"member": "1.36 nm, of W6Si12", "r²SCAN": 2.44, "PBEsol": 2.57, "RPBE": 2.14}, {"member": "1.82 nm, of W8Si16", "r²SCAN": 2.44, "PBEsol": 2.57, "RPBE": 2.14}, {"member": "2.27 nm, of W10Si20", "r²SCAN": 2.43, "PBEsol": 2.56, "RPBE": 2.13}, {"member": "2.95 nm, of W13Si26", "r²SCAN": 2.43, "PBEsol": 2.56, "RPBE": 2.13}, {"member": "4.09 nm, of W18Si36", "r²SCAN": 2.43, "PBEsol": 2.56, "RPBE": 2.13}], "agreement": {"margin": 0.03, "all methods": {"on_each_member's_sign": {"agree": 10, "disagree": 0}, "on_each_pair's_order": {"agree": 9, "disagree": 0, "too_close_to_tell": 36}}, "PBEsol against r²SCAN": {"on_each_member's_sign": {"agree": 10, "disagree": 0}, "on_each_pair's_order": {"agree": 9, "disagree": 0, "too_close_to_tell": 36}, "mean_difference": 0.138, "mean_absolute_difference_as_percent_of_the_mean_size": 5.7, "mean_absolute_difference_in_changes_between_members_as_percent_of_their_mean_size": null}, "RPBE against r²SCAN": {"on_each_member's_sign": {"agree": 10, "disagree": 0}, "on_each_pair's_order": {"agree": 9, "disagree": 0, "too_close_to_tell": 36}, "mean_difference": -0.297, "mean_absolute_difference_as_percent_of_the_mean_size": 12.2, "mean_absolute_difference_in_changes_between_members_as_percent_of_their_mean_size": null}}}]}